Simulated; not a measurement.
{"formula": "AgSn2(PO4)3", "space_group": "R-3", "property": "effective masses", "method": {"name": "r²SCAN without spin–orbit coupling or phonons, as the bare bands' conductivity masses, averaged over each edge's carriers at 300 K", "program": "The DFT code and BoltzTraP2 26.3.1", "known_error": "We have no test on bands as narrow as its holes', whose masses depend strongly on the functional, and whose real carriers often hop as small polarons, while in our tests the electrons' masses of 12 semiconductors were 8% off HSE06's."}, "notes": ["A carrier's mass is the harmonic mean over directions.", "The distance to the next band is the least at one k-point, among the states within 0.1 eV of the edge.", "A density-of-states mass gives the effective density of states at 300 K, and can lie under the conductivity mass where a band isn't parabolic.", "Spin–orbit coupling on its heavy atoms can change the masses markedly.", "The remaining notes are on the crystal's structure and ground state.", "r²SCAN puts Cu's and Ag's filled d levels too high, so such a compound's gap is typically 0.8 to 1.5 eV too narrow, and can close."], "values": {"electron_mass_mₑ": 0.49, "electron_masses_by_direction_mₑ": {"in the ab plane": 0.51, "along c": 0.45}, "electron_density_of_states_mass_mₑ": 0.48, "effective_density_of_conduction_states_at_300_K_per_cm3": 8.5e+18, "conduction_bottom_at": "Γ", "distance_to_the_next_conduction_band_eV": 1.06, "hole_mass_mₑ": 27, "hole_masses_by_direction_mₑ": {"in the ab plane": 26, "along c": 30}, "hole_density_of_states_mass_mₑ": 18, "effective_density_of_valence_states_at_300_K_per_cm3": 2e+21, "valence_top_at": "Γ", "distance_to_the_next_valence_band_eV": 0.0}, "structure": {"cell": {"a": 8.503, "c": 22.761}, "sites": [["Ag", "3a", 0, 0, 0], ["Ag", "3b", 0, 0, 0.5], ["Sn", "6c", 0, 0, 0.1458], ["Sn", "6c", 0, 0, 0.351], ["P", "18f", 0.0011, 0.2921, 0.7499], ["O", "18f", 0.0061, 0.803, 0.1927], ["O", "18f", 0.0239, 0.1946, 0.0881], ["O", "18f", 0.0628, 0.2225, 0.6977], ["O", "18f", 0.068, 0.2109, 0.4077]], "relaxed_in": "r²SCAN", "starting_structure": "a guess, made by putting other elements into another crystal's structure, and relaxing or resizing it with learned potentials"}, "ground_state": {"method": "r²SCAN", "program": "dft", "energy_above_hull_meV_per_atom": 0, "magnetic_order": "none"}, "notes_on_the_results": {"notes": ["Two bands meet at the valence top, to within 5 meV."]}, "run_times": {"this_property": ["r²SCAN single point with band energies, 5 runs (36 atoms, 25 k-points): from 11 s (bands at 23 k-points) to 98 s (bands at 320 k-points) on 16 vCPUs (AMD EPYC), summing to 3.3 min.", "BoltzTraP2, band interpolation and Boltzmann transport (36 atoms, 4 bands, 166 irreducible k-points): 3 s on 4 vCPUs (AMD EPYC).", "Together these used 53 vCPU-minutes."]}}